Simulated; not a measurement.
{"property": "local vibrational modes of a defect", "host": "monoclinic ZrO₂", "formula": "ZrO2", "defect": "La on a site of Zr paired with Si on a site of Zr", "symbol": "La_Zr–Si_Zr", "charge": "-1", "space_group_of_the_host": "P2_1/c", "series": ["Local modes of Si on a site of Zr paired with another defect, in monoclinic ZrO₂", "Local modes of La_Zr–Si_Zr in monoclinic ZrO₂, by charge", "Local modes of La_Zr–Si_Zr(-1) across hosts"], "method": "Every value is calculated by DFT, and not measured, in the plane-wave PAW program VASP 6.6.1, and is in the meta-GGA r²SCAN unless it's under another method's name. The cell has 72 sites, on the lattice of r²SCAN in our DFT code, with one mean-value k-point, a cutoff of 500 eV and the PAW files La_GW, O_GW_new, Si and Zr_sv_GW. Its charge has a uniform background, and its forces no correction for that. Each run began with a rough one in PBEsol, from neutral atoms, whose mismatch in charge can set off a BRMIX warning there. The form and spin that it starts from were the lowest at this charge in HSE06, in a search of many sites, shapes and spins in our DFT code, on an earlier build, in which this charge is stable for some Fermi levels. That leaves out states whose carrier spreads into the host's bands. Such a search misses a lower form in about 4% of cases. r²SCAN relaxed that start, and moved the light atom (Si#1) by ±0.02 Å along three axes. The other force constants began as the perfect supercell's in r²SCAN, with guessed springs for new bonds. Those that a local mode needs were then calculated, by further moves along it, until at least 95% of it lay along calculated moves. That analysis is by our own code. To compare methods, the screened hybrid HSE06 and the GGAs PBEsol and RPBE were each set to relax the defect in that cell, and to move it there along the highest of those modes, up to three (only the highest of a degenerate set), allowing for a small change in their shape. All keep that one lattice. Each method's own would change its values. There is no dispersion term, spin–orbit coupling, temperature or zero-point expansion of the lattice.", "lab_check": "For modes of heavier atoms, r²SCAN passed a check against 45 measured lines in semiconductors, with none in an oxide. It found no mode for one. Its harmonic values of the rest were 2.0% off on average and 9% at worst, and its changes between defects in one host were 8% off, with the right sign in 269 of the 270 that were over 3%. HSE06 was about 2% off, and PBEsol and RPBE 3 to 4% too low. Over both H and heavier atoms, 45 isotope shifts were 4.6% off. Most of the measured lines were read in abstracts, reviews and tables, and no mode in a gap of the host's bands was among them.", "known_error": "In 95 defects in oxides, nitrides and other crystals with wide gaps, a cell of about twice this size changed local modes by 0.5% on average and 2.6% at most, but for one that relaxed otherwise. A 2×2×2 k-mesh changed those of about 120 defects by 0.2% on average and 3% at most. Harder PAW files at 950 eV changed 115 defects' modes by 0.5% on average and 7% at most. Moving every atom changed three defects' by at most 0.2%. A mode near a band's edge can count as local in one cell and not in another, and one can be missed if it's weakly localised, above all in a gap, or if it lies mostly on a displaced neighbour. Under 1,000 cm⁻¹ HSE06's values, which come from its forces, are now and then rough. ", "definitions": "A local mode here lies outside the perfect crystal's phonon bands (over 1% above their top, or in a gap and 2.5% clear of them), and has at least 30% of its kinetic energy on the light atoms and their neighbours. The defect's other atoms may have modes of their own, which are given apart, and only where they were calculated and lie over 2% above the bands. The point group is that of the atoms within about 3 Å of the defect, to 0.05 Å. Modes that it makes degenerate are given as one, at their mean, since the cell's shape and its k-points can split them, and can lower the point group too. Wavenumbers are harmonic unless they're called anharmonic, and are for each element's commonest isotope. Whether a mode shows in infrared absorption or Raman scattering isn't calculated. A light atom's force constants and own wavenumbers are with every other atom held, along its three principal axes, and aren't lines of a spectrum. Its quartiles are those of the wavenumbers among which its kinetic energy along that axis is shared once all atoms move. Inside the host's bands these are rough, since they rest mostly on the perfect crystal's force constants, and are no sharp lines. A small v is a vacancy.", "structure_in_r²SCAN": {"shape": "One Si lies 0.57 Å from a 7-fold site of Zr, with 4 O at 1.62 to 1.68 Å. One La lies 0.32 Å from a 7-fold site of Zr, with 8 O at 2.25 to 2.95 Å. Those two atoms are 3.10 Å apart.", "point_group": "C1", "atoms_Å": {"Si#1": "0.000 0.000 0.000", "O#2": "-1.274 -0.965 -0.293", "O#3": "-0.641 1.383 0.642", "O#4": "0.250 0.600 -1.533", "O#5": "1.029 -0.967 0.904", "La#6": "-1.749 -0.191 -2.549"}, "largest_force_left_eV/Å": 0.006}, "electrons_in_r²SCAN": {"net_spin_μB": 0, "least_gap_within_one_spin_at_the_k_point_eV": 4.35, "energies_of_other_net_spins_above_it_unrelaxed_eV": {"2 μB": 4.38}}, "top_of_the_host's_phonon_bands_in_r²SCAN": "806 cm⁻¹, from the force constants of a perfect cell of 144 sites. Those lack the long-range field of the longest longitudinal optical waves, which may lie higher, or in a gap. Without that field a gap among the optical bands can also close, and a mode in it then isn't listed.", "local_modes": [{"r²SCAN_wavenumber_cm⁻¹": 955, "degeneracy": 1, "lies": "18% above the host's phonon bands", "motion": "It mainly stretches O#2–Si#1.", "shares_of_its_kinetic_energy": {"O#2": 0.71, "Si#1": 0.19, "O#4": 0.04}, "moves_for_a_longest_of_1": {"Si#1": "0.31 0.20 0.12", "O#2": "-0.75 -0.65 -0.08", "O#3": "-0.03 0.10 0.06", "O#4": "0.07 0.11 -0.20"}, "changes_of_bonds_with_those_moves": {"Si#1–O#2": 1.38, "Si#1–O#4": 0.23}, "isotopes_in_r²SCAN": [{"change": "³⁰Si in place of ²⁸Si at Si#1", "wavenumber_cm⁻¹": 950, "shift_cm⁻¹": -5.8}, {"change": "¹⁸O in place of ¹⁶O at O#2", "wavenumber_cm⁻¹": 918, "shift_cm⁻¹": -37.8}], "by_method_cm⁻¹": {"r²SCAN": 955, "HSE06": 958, "PBEsol": 923, "RPBE": 933}, "methods'_range_as_%_of_their_mean": 3.7}, {"r²SCAN_wavenumber_cm⁻¹": 887, "degeneracy": 1, "lies": "10% above the host's phonon bands", "motion": "It mainly stretches O#3–Si#1.", "shares_of_its_kinetic_energy": {"O#3": 0.46, "Si#1": 0.3, "O#4": 0.13, "O#5": 0.03}, "moves_for_a_longest_of_1": {"Si#1": "0.13 -0.59 0.07", "O#2": "0.09 0.06 0.02", "O#3": "-0.35 0.79 0.51", "O#4": "0.16 0.20 -0.47", "O#5": "-0.14 0.15 -0.12"}, "changes_of_bonds_with_those_moves": {"Si#1–O#2": -0.34, "Si#1–O#3": 1.5, "Si#1–O#4": 0.79, "Si#1–O#5": -0.7}, "isotopes_in_r²SCAN": [{"change": "³⁰Si in place of ²⁸Si at Si#1", "wavenumber_cm⁻¹": 878, "shift_cm⁻¹": -8.6}, {"change": "¹⁸O in place of ¹⁶O at O#3", "wavenumber_cm⁻¹": 868, "shift_cm⁻¹": -19.1}], "by_method_cm⁻¹": {"r²SCAN": 887, "HSE06": 891, "PBEsol": 858, "RPBE": 864}, "methods'_range_as_%_of_their_mean": 3.8}, {"r²SCAN_wavenumber_cm⁻¹": 828, "degeneracy": 1, "lies": "3% above the host's phonon bands, but so near them that the longest longitudinal optical waves, which the cell lacks, may reach it", "shares_of_its_kinetic_energy": {"Si#1": 0.29, "O#4": 0.24, "O#3": 0.17, "O#5": 0.07}, "moves_for_a_longest_of_1": {"Si#1": "-0.12 -0.07 0.81", "O#2": "0.18 0.17 0.03", "O#3": "0.24 -0.65 -0.46", "O#4": "0.33 0.42 -0.85", "O#5": "-0.31 0.24 -0.34"}, "changes_of_bonds_with_those_moves": {"Si#1–O#2": -0.24, "Si#1–O#3": -1.12, "Si#1–O#4": 1.77, "Si#1–O#5": -0.91}, "isotopes_in_r²SCAN": [{"change": "³⁰Si in place of ²⁸Si at Si#1", "wavenumber_cm⁻¹": 820, "shift_cm⁻¹": -7.8}], "by_method_cm⁻¹": {"r²SCAN": 828, "HSE06": 833, "PBEsol": 800, "RPBE": 807}, "methods'_range_as_%_of_their_mean": 4.1}], "light_atoms_in_r²SCAN": [{"atom": "Si#1", "neighbours_Å": {"O#2": 1.625, "O#3": 1.654, "O#4": 1.665, "O#5": 1.677}, "principal_axes": [{"axis": "0.48 -0.62 0.62", "force_constant_eV/Å²": 42.0, "own_wavenumber_cm⁻¹": 639, "quartiles_cm⁻¹": [370, 590, 830]}, {"axis": "0.52 0.77 0.36", "force_constant_eV/Å²": 40.3, "own_wavenumber_cm⁻¹": 626, "quartiles_cm⁻¹": [360, 530, 890]}, {"axis": "0.70 -0.15 -0.70", "force_constant_eV/Å²": 32.2, "own_wavenumber_cm⁻¹": 559, "quartiles_cm⁻¹": [310, 480, 790]}]}], "bonds_by_method_Å": {"mean from Si#1 to O#2, O#3, O#4 and O#5": {"r²SCAN": 1.655, "HSE06": 1.654, "PBEsol": 1.669, "RPBE": 1.667}}, "host_crystal": {"primitive_cell_Å": ["5.1534 0.0000 -0.0098", "0.0000 5.2249 0.0000", "-0.8617 0.0000 5.2606"], "supercell_matrices": {"72 sites": [[-1, 1, 1], [-1, -1, 1], [1, 0, 2]]}}, "run_times": ["r²SCAN relaxation, force constants and local modes, in VASP, in the small cell (72 atoms): 4,076 s on 16 vCPUs (AMD EPYC).", "HSE06 relaxation and displacements, in VASP, in the small cell (72 atoms): 6,593 s on 32 vCPUs (Intel Xeon).", "PBEsol relaxation and displacements, in VASP, in the small cell (72 atoms): 759 s on 16 vCPUs (AMD EPYC).", "RPBE relaxation and displacements, in VASP, in the small cell (72 atoms): 607 s on 16 vCPUs (Intel Xeon).", "r²SCAN single point at another spin, in VASP, in the small cell (72 atoms): 340 s on 16 vCPUs (Intel Xeon)."]}